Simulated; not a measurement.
{"formula": "KAtBr2", "space_group": "R-3m", "property": "band gap", "method": {"name": "HSE06, without phonons or spin–orbit coupling, but for the values that name the coupling", "program": "dft", "known_error": "We have no test against measurement on compounds of Po or At, and in our tests on 56 of Tl, Pb or Bi, HSE06 without spin–orbit coupling missed the measured gap by 0.5 eV on average, and was usually too wide."}, "notes": ["The change that spin–orbit coupling makes to the gap is from HSE06 made self-consistent with it.", "In our tests on 16 gaps under 4 eV, HSE06 with the coupling was 0.2 eV narrower than measured on average, and it can be 1 eV narrower in an ionic crystal.", "Coordinates of k are in the reciprocal axes of the conventional cell.", "The remaining notes are on the crystal's structure and ground state.", "Nearly all the compounds of At from which the hull is built are copies of like elements' compounds, so a missing competing phase is likelier than usual.", "Spin–orbit coupling, left out unless a result names it, is strong in At. In our r²SCAN tests it raised four astatides' formation energies by 0.2 eV per At atom, lowered KAtF₄'s by as much, and narrowed the astatides' gaps by up to 0.9 eV."], "structure": {"cell": {"a": 5.005, "c": 25.612}, "sites": [["K", "3a", 0, 0, 0], ["At", "3b", 0, 0, 0.5], ["Br", "6c", 0, 0, 0.3911]], "relaxed_in": "r²SCAN+rVV10", "starting_structure": "a guess, made by putting other elements into another crystal's structure, with its cell estimated from like compounds, by learned potentials and a fit to DFT's volumes"}, "values": {"band_gap_eV": 2.45, "gap_type": "indirect", "valence_top_at": "Γ", "conduction_bottom_at": "zone-boundary point k = (0, 0, 1.5)", "least_direct_gap_eV": 2.59, "least_direct_gap_at": "zone-boundary point k = (0, 0, 1.5)", "band_gap_with_spin_orbit_eV": 2.04, "least_direct_gap_with_spin_orbit_eV": 2.16}, "ground_state": {"method": "r²SCAN+rVV10", "program": "dft", "energy_above_hull_meV_per_atom": 58, "band_gap_eV": 1.73, "band_gap_with_spin_orbit_eV": 1.32, "magnetic_order": "none"}, "run_times": {"this_property": ["HSE06 single point with band energies, 2 runs (4 atoms): 4 s (25 k-points, bands at 1 k-point) and 23 s (50 k-points, bands at 2 k-points) on 16 vCPUs.", "HSE06+SOC single point with band energies (4 atoms, 25 k-points, bands at 1 k-point): 24 s on 16 vCPUs (AMD EPYC).", "Together these used 14 vCPU-minutes."]}}